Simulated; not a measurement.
{"formula": "Rh4Sn3Bi", "space_group": "Pm", "property": "plasma frequency and Fermi velocity", "method": {"name": "r²SCAN", "program": "The DFT code and BoltzTraP2 26.3.1", "known_error": "In our tests on 28 metals, its plasma frequencies missed the measured ones by 13% in the median and were mostly too high, most of all in the magnets Fe and FeSn, at 1.7 and 2.6 times the measured."}, "notes": ["BoltzTraP2 interpolated the bands from 364 irreducible k-points. The sums over the Fermi surface are at 300 K, without spin–orbit coupling. The plasma frequency is Drude's, unscreened. All electrons are taken to have one mean free path λ, which isn't calculated. Correlations that make electrons heavier are left out."], "values": {"plasma_frequency_eV": 4.56, "rms_fermi_velocity_1e5_m_per_s": 5.99, "resistivity_times_mean_free_path_1e-16_ohm_m2": 15.0, "lowest_plasma_frequency_eV": 2.78, "highest_plasma_frequency_eV": 5.66, "resistivity_times_mean_free_path_along_best_axis_1e-16_ohm_m2": 10.1, "resistivity_times_mean_free_path_along_worst_axis_1e-16_ohm_m2": 38.4}, "structure": {"cell": {"a": 5.819, "b": 3.963, "c": 6.655, "beta": 90.11}, "sites": [["Rh", "1a", 0, 0, 0], ["Rh", "1a", 0.492, 0, 0.9294], ["Rh", "1b", 0.0092, 0.5, 0.44], ["Rh", "1b", 0.5071, 0.5, 0.507], ["Sn", "1a", 0.2885, 0, 0.3121], ["Sn", "1a", 0.794, 0, 0.6311], ["Sn", "1b", 0.2087, 0.5, 0.8051], ["Bi", "1b", 0.709, 0.5, 0.1316]], "relaxed_in": "r²SCAN", "starting_structure": "a guess, made by putting other elements into another crystal's structure, and relaxing or resizing it with learned potentials"}, "ground_state": {"method": "r²SCAN", "program": "dft", "energy_above_hull_meV_per_atom": 2, "magnetic_order": "none"}, "notes_on_the_results": {"notes": ["The plasma frequency is 5.66 eV along b, 4.76 along c and 2.78 along a, with a root mean square of 4.56. On their own k-mesh, these sums have 0.43 states per eV and atom at the Fermi level.", "The resistivity times λ is 10.1 × 10⁻¹⁶ Ω m² along b, 13.3 along c and 38.4 along a, with a harmonic mean of 15.0."]}, "run_times": {"this_property": ["r²SCAN single point with band energies, 3 runs (8 atoms, 280 k-points): from 13 s (bands at 140 k-points) to 22 s (bands at 320 k-points) on 16 vCPUs (AMD EPYC), summing to 53 s.", "BoltzTraP2, band interpolation and Boltzmann transport, 2 runs (8 atoms, 5 bands): 5 s (364 irreducible k-points) and 6 s (140 irreducible k-points) on 4 vCPUs (AMD EPYC).", "Together these used 15 vCPU-minutes."]}}